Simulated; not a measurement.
{"material": "Pnma SrCaGe(001) on P4₂/mnm SnO₂(100)", "family": "junctions of semiconductors and insulators", "design": {"substrate": "SnO2", "film": "SrCaGe", "fit": 1}, "method": "One abrupt interface between two stoichiometric slabs in vacuum, at 0 K, with the film strained to the substrate. Indices are on the axes of each space group's standard setting. Each crystal was relaxed beforehand in r²SCAN+rVV10 in VASP. The learned potential PET-MAD ranked its faces and endings, and with D3 chose the arrangement, and but for magnetic metals and some other magnets set the film's thinning and inner displacements and each slab's far face, which DFT holds as they are. r²SCAN+rVV10 in our DFT code (PAW, 480 eV, dipole correction) relaxed up to 6 Å on each side of the interface, and the same atoms of each slab alone, for up to three pairs of endings. The values are those of the pair with the highest work of separation less the cost of its two cuts, which is the potential's less what the bare slabs gain in DFT. Band edges are those of the unstrained bulk crystals in HSE06, plus any spin–orbit shift from r²SCAN in VASP, lined up by the atoms' potentials in each slab's middle, and followed to the interface along any field there.", "check_against_measurements": {"summary": "The valence offsets were compared with published measurements on 103 pairs, whatever face was measured, and the conduction offsets on 40, many of them derived from measured gaps. They were 0.91 and 0.93 eV off (root mean square). Half of the valence offsets were within 0.38 eV, but 19 missed by over 1 eV, and the worst by 3.9 eV. Sorted afterwards, those with a face that is said to be made neutral by a partly filled plane, or with a warning of a field, did no better than predicting no change, and those with a gap of over 6 eV were about 1.2 eV off. The work and the dipole are unchecked. About a fifth of the library was added after this comparison: most of its magnets, ordered alloys and semimetals, every crystal of over 24 atoms, and those with Pr, Nd or a noble gas.", "properties": {"valence offset": {"bar": "missed, with a mean error in a change of 0.92 eV, against a bar of 0.35 and 1.76 for predicting no change", "least_change_taken_as_resolved": "0.95 eV"}, "conduction offset": {"bar": "missed, with a mean error in a change of 0.70 eV, against a bar of 0.35 and 1.42 for predicting no change", "least_change_taken_as_resolved": "0.95 eV"}}}, "warnings": ["Nothing tests how far the two crystals would react in time, or whether this interface could be grown. Other faces, endings or oxygen contents can give very different values."], "caution": "Some of these results are doubtful; see the notes after them.", "substrate": {"formula": "SnO2", "space_group": "P4_2/mnm", "lattice_lengths_A": [4.752, 4.752, 3.205], "face": "(100)", "cells_in_the_ending": 1, "outer_planes_before_relaxing": "O, Sn at 0.9 Å, O at 1.8 Å, O at 2.4 Å", "on_the_relaxed_bare_face": "each element's outermost atom lies at a depth of 0.0 Å for O and 1.0 Å for Sn", "hse06_gap_eV": 2.85, "r2scan_rvv10_gap_without_spin_orbit_coupling_eV": 1.75, "spin_orbit_coupling_included": true, "bare_ionisation_energy_eV": 9.29, "bare_electron_affinity_eV": 6.44}, "film": {"formula": "SrCaGe", "space_group": "Pnma", "lattice_lengths_A": [8.089, 4.923, 9.116], "face": "(001)", "cells_in_the_ending": 1, "outer_planes_before_relaxing": "Sr, CaGe at 0.8 Å, CaGe at 2.5 Å", "on_the_relaxed_bare_face": "each element's outermost atom lies at a depth of 0.0 Å for Sr, 0.9 Å for Ge and 0.9 Å for Ca", "note": "The lattice lengths are the unstrained crystal's, and the bare levels the strained film's.", "hse06_gap_eV": 0.86, "r2scan_rvv10_gap_without_spin_orbit_coupling_eV": 0.73, "spin_orbit_coupling_included": true, "bare_ionisation_energy_eV": 2.59, "bare_electron_affinity_eV": 1.73}, "fit": "2 cells of SrCaGe(001) on 5 of SnO₂(100), with [010] along [010], in 76.1 Å² and 180 atoms; the film is strained by −0.9% and −3.5% in the plane and +1.8% along its normal", "values": {"valence_offset_eV": 3.42, "conduction_offset_eV": 1.42, "work_of_separation_J_per_m2": 2.43, "shortest_distance_across_A": 1.99, "interface_dipole_eV": -3.28, "alignment": "a broken gap (type III), with the lower conduction edge in SnO₂ and the higher valence edge in SrCaGe"}, "standard_errors": {"valence_offset_eV": 0.2, "conduction_offset_eV": 0.2, "interface_dipole_eV": 0.2}, "definitions": {"valence_offset_eV": "The film's valence edge less the substrate's.", "conduction_offset_eV": "The film's conduction edge less the substrate's.", "work_of_separation_J_per_m2": "The energy to part the interface into two relaxed slabs, with the film still strained.", "shortest_distance_across_A": "The shortest distance between an atom of the substrate and one of the film.", "interface_dipole_eV": "How far joining raises the film's levels against the substrate's, from where a common vacuum level puts them.", "standard_errors": "Rough allowances for tied endings, a field in a slab, charge in r²SCAN's bands or a semimetal's gap on the k-mesh. They aren't statistical, and leave out the method's own error."}, "search": ["the learned potential PET-MAD, with D3's dispersion, relaxed 32 placings, and has a work of separation of 1.98 J/m² for this one", "SnO₂ ends, before relaxing and in one cell of its face, in O, Sn at 0.9 Å, O at 1.8 Å, O at 2.4 Å", "SrCaGe ends, before relaxing and in one cell of its face, in Sr, CaGe at 0.8 Å, CaGe at 2.5 Å"], "other_endings": [], "bonding": "shortest distance across 1.99 Å (Ge–O, the film's atom first); contacts within 1.17 times their covalent radii and 0.7 Å of both atoms' shortest: Ge–O 1.3 per nm² at 1.99 Å, Ca–O 7.9 per nm² at 2.26–2.40 Å, Sr–O 7.9 per nm² at 2.32–2.80 Å, Ge–Sn 1.3 per nm² at 2.85 Å", "structure": {"cell_A": [[0.0, 4.752, 0.0], [-16.024, 0.0, 0.0], [0.0, 0.0, 56.0]], "symbols": "O Sn O O Sn O O Sn O O Sn O O Sn O O Sn O O Sn O O Sn O O Sn O O Sn O O Sn O O Sn O O Sn O O Sn O O Sn O O Sn O O Sn O O Sn O O Sn O O Sn O O Sn O O Sn O O Sn O O Sn O O Sn O O Sn O O Sn O O Sn O O Sn O O Sn O O Sn O O Sn O O Sn O O Sn O O Sn O O Sn O O Sn O O Sn O O Sn O O Sn O Sr Ge Ca Ca Ge Sr Sr Ge Ca Ca Ge Sr Sr Ge Ca Ca Ge Sr Sr Ge Ca Ca Ge Sr Sr Ge Ca Ca Ge Sr Sr Ge Ca Ca Ge Sr Sr Ge Ca Ca Ge Sr Sr Ge Ca Ca Ge Sr Sr Ge Ca Ca Ge Sr Sr Ge Ca Ca Ge Sr", "substrate_atoms": 120, "positions_from_the_learned_potential_A": [[-12.82, 1.73, 7.07], [-11.22, 2.32, 8.1], [-12.82, 3.43, 8.96], [-11.22, 0.97, 9.62], [-12.82, 0.01, 10.5], [-11.22, 3.82, 11.41], [-12.82, 1.45, 11.96], [-11.22, 2.38, 12.88], [-12.82, 3.3, 13.8], [-11.22, 0.92, 14.33], [-12.82, 0.0, 15.25], [-11.22, 3.83, 16.18], [-12.82, 1.45, 16.71], [-11.22, 2.38, 17.63], [-12.82, 3.3, 18.55], [-11.22, 0.92, 19.08], [-12.82, 0.0, 20.0], [-11.24, 3.85, 20.93], [-12.85, 1.42, 21.52], [-11.23, 2.36, 22.27], [-12.79, 3.29, 23.41], [-11.2, 1.11, 23.92], [-12.72, 0.03, 24.77], [-10.94, 4.33, 25.93], [-9.62, 1.73, 7.07], [-8.01, 2.32, 8.1], [-9.61, 3.43, 8.96], [-8.01, 0.97, 9.62], [-9.62, 0.01, 10.5], [-8.01, 3.82, 11.41], [-9.61, 1.45, 11.96], [-8.01, 2.38, 12.88], [-9.61, 3.3, 13.8], [-8.01, 0.92, 14.33], [-9.61, 0.0, 15.25], [-8.01, 3.83, 16.18], [-9.61, 1.45, 16.71], [-8.01, 2.38, 17.63], [-9.61, 3.3, 18.55], [-8.01, 0.92, 19.08], [-9.61, 0.0, 20.0], [-8.01, 3.83, 20.94], [-9.58, 1.37, 21.55], [-7.95, 2.42, 22.41], [-9.69, 3.33, 23.13], [-7.98, 1.12, 24.03], [-9.57, 0.01, 24.46], [-8.22, 3.62, 25.37], [-6.41, 1.73, 7.07], [-4.81, 2.32, 8.1], [-6.41, 3.43, 8.96], [-4.81, 0.97, 9.62], [-6.41, 0.01, 10.5], [-4.81, 3.82, 11.41], [-6.41, 1.45, 11.96], [-4.81, 2.38, 12.88], [-6.41, 3.3, 13.8], [-4.81, 0.92, 14.33], [-6.41, 0.0, 15.25], [-4.81, 3.83, 16.18], [-6.41, 1.45, 16.71], [-4.81, 2.38, 17.63], [-6.41, 3.3, 18.55], [-4.81, 0.92, 19.08], [-6.41, 0.0, 20.0], [-4.79, 3.84, 20.97], [-6.4, 1.45, 21.51], [-4.84, 2.42, 22.44], [-6.39, 3.42, 23.34], [-4.92, 1.09, 24.03], [-6.45, 4.64, 25.11], [-4.68, 3.78, 25.75], [-3.21, 1.73, 7.07], [-1.6, 2.32, 8.1], [-3.2, 3.43, 8.96], [-1.6, 0.97, 9.62], [-3.21, 0.01, 10.5], [-1.6, 3.82, 11.41], [-3.2, 1.45, 11.96], [-1.6, 2.38, 12.88], [-3.2, 3.3, 13.8], [-1.6, 0.92, 14.33], [-3.2, 0.0, 15.25], [-1.6, 3.83, 16.18], [-3.2, 1.45, 16.71], [-1.6, 2.38, 17.63], [-3.2, 3.3, 18.55], [-1.6, 0.92, 19.08], [-3.2, 0.0, 20.0], [-1.6, 3.84, 20.95], [-3.23, 1.4, 21.57], [-1.59, 2.36, 22.34], [-3.14, 3.3, 23.35], [-1.61, 1.06, 23.98], [-3.32, 0.07, 24.64], [-2.4, 0.24, 26.42], [-0.0, 1.73, 7.07], [-14.42, 2.32, 8.1], [-16.02, 3.43, 8.96], [-14.42, 0.97, 9.62], [-0.0, 0.01, 10.5], [-14.42, 3.82, 11.41], [-16.02, 1.45, 11.96], [-14.42, 2.38, 12.88], [0.0, 3.3, 13.8], [-14.42, 0.92, 14.33], [0.0, 0.0, 15.25], [-14.42, 3.83, 16.18], [0.0, 1.45, 16.71], [-14.42, 2.38, 17.63], [0.0, 3.3, 18.55], [-14.42, 0.92, 19.08], [0.0, 0.0, 20.0], [-14.41, 3.84, 20.97], [-16.0, 1.39, 21.53], [-14.42, 2.38, 22.4], [-16.02, 3.3, 23.31], [-14.35, 1.0, 24.0], [-16.01, 4.74, 24.81], [-13.55, 4.57, 26.6], [-1.37, 0.16, 48.93], [-3.11, 2.54, 48.06], [-14.08, 2.54, 48.04], [-3.93, 0.16, 46.54], [-15.01, 0.16, 46.34], [-1.17, 2.54, 45.61], [-13.22, 2.53, 44.3], [-2.96, 0.15, 43.64], [-15.91, 0.17, 43.28], [-2.26, 2.52, 41.94], [-15.21, 2.54, 41.58], [-4.91, 0.15, 40.95], [-0.91, 0.15, 39.63], [-3.19, 2.54, 38.99], [-14.28, 2.52, 38.64], [-3.89, 0.17, 37.3], [-14.97, 0.15, 36.94], [-1.24, 2.55, 36.31], [-13.25, 2.54, 34.98], [-2.96, 0.15, 34.35], [-15.91, 0.17, 33.99], [-2.26, 2.52, 32.66], [-15.21, 2.54, 32.3], [-4.89, 0.17, 31.6], [-1.0, 0.14, 30.19], [-3.2, 2.51, 29.75], [-14.29, 2.55, 29.34], [-4.17, 0.03, 27.79], [-15.12, 0.2, 27.74], [-1.52, 2.51, 26.87], [-9.38, 0.16, 48.93], [-11.12, 2.54, 48.06], [-6.06, 2.54, 48.04], [-11.94, 0.16, 46.54], [-6.99, 0.16, 46.34], [-9.18, 2.54, 45.61], [-5.21, 2.53, 44.3], [-10.97, 0.15, 43.64], [-7.89, 0.17, 43.28], [-10.27, 2.52, 41.94], [-7.2, 2.54, 41.58], [-12.92, 0.15, 40.95], [-8.92, 0.15, 39.63], [-11.2, 2.54, 38.99], [-6.27, 2.52, 38.64], [-11.9, 0.17, 37.3], [-6.96, 0.15, 36.94], [-9.25, 2.55, 36.31], [-5.24, 2.54, 34.98], [-10.97, 0.15, 34.35], [-7.89, 0.17, 33.99], [-10.27, 2.52, 32.66], [-7.2, 2.54, 32.3], [-12.94, 0.16, 31.64], [-8.93, 0.16, 30.4], [-11.27, 2.48, 29.8], [-6.24, 2.57, 29.36], [-11.86, 0.04, 28.02], [-7.2, 0.25, 27.9], [-9.22, 2.53, 27.1]], "relaxed_positions_A": [[-12.82, 1.73, 7.07], [-11.22, 2.32, 8.1], [-12.82, 3.43, 8.96], [-11.22, 0.97, 9.62], [-12.82, 0.01, 10.5], [-11.22, 3.82, 11.41], [-12.82, 1.45, 11.96], [-11.22, 2.38, 12.88], [-12.82, 3.3, 13.8], [-11.22, 0.92, 14.33], [-12.82, 0.0, 15.25], [-11.22, 3.83, 16.18], [-12.82, 1.45, 16.71], [-11.22, 2.38, 17.63], [-12.82, 3.3, 18.55], [-11.22, 0.92, 19.08], [-12.82, 0.0, 20.0], [-11.23, 3.82, 20.91], [-12.84, 1.44, 21.45], [-11.23, 2.34, 22.31], [-12.81, 3.29, 23.31], [-11.22, 0.97, 23.86], [-12.82, 0.0, 24.79], [-10.38, 4.96, 26.41], [-9.62, 1.73, 7.07], [-8.01, 2.32, 8.1], [-9.61, 3.43, 8.96], [-8.01, 0.97, 9.62], [-9.62, 0.01, 10.5], [-8.01, 3.82, 11.41], [-9.61, 1.45, 11.96], [-8.01, 2.38, 12.88], [-9.61, 3.3, 13.8], [-8.01, 0.92, 14.33], [-9.61, 0.0, 15.25], [-8.01, 3.83, 16.18], [-9.61, 1.45, 16.71], [-8.01, 2.38, 17.63], [-9.61, 3.3, 18.55], [-8.01, 0.92, 19.08], [-9.61, 0.0, 20.0], [-8.01, 3.82, 20.94], [-9.58, 1.41, 21.51], [-7.97, 2.42, 22.45], [-9.71, 3.32, 23.22], [-7.96, 1.04, 23.98], [-9.54, 0.02, 24.59], [-8.17, 3.51, 25.36], [-6.41, 1.73, 7.07], [-4.81, 2.32, 8.1], [-6.41, 3.43, 8.96], [-4.81, 0.97, 9.62], [-6.41, 0.01, 10.5], [-4.81, 3.82, 11.41], [-6.41, 1.45, 11.96], [-4.81, 2.38, 12.88], [-6.41, 3.3, 13.8], [-4.81, 0.92, 14.33], [-6.41, 0.0, 15.25], [-4.81, 3.83, 16.18], [-6.41, 1.45, 16.71], [-4.81, 2.38, 17.63], [-6.41, 3.3, 18.55], [-4.81, 0.92, 19.08], [-6.41, 0.0, 20.0], [-4.8, 3.82, 20.94], [-6.41, 1.46, 21.49], [-4.85, 2.4, 22.43], [-6.37, 3.42, 23.33], [-4.89, 1.07, 24.02], [-6.45, 4.59, 25.13], [-4.64, 3.77, 25.75], [-3.21, 1.73, 7.07], [-1.6, 2.32, 8.1], [-3.2, 3.43, 8.96], [-1.6, 0.97, 9.62], [-3.21, 0.01, 10.5], [-1.6, 3.82, 11.41], [-3.2, 1.45, 11.96], [-1.6, 2.38, 12.88], [-3.2, 3.3, 13.8], [-1.6, 0.92, 14.33], [-3.2, 0.0, 15.25], [-1.6, 3.83, 16.18], [-3.2, 1.45, 16.71], [-1.6, 2.38, 17.63], [-3.2, 3.3, 18.55], [-1.6, 0.92, 19.08], [-3.2, 0.0, 20.0], [-1.6, 3.83, 20.92], [-3.23, 1.41, 21.53], [-1.6, 2.36, 22.33], [-3.15, 3.32, 23.3], [-1.62, 1.06, 23.95], [-3.31, 0.05, 24.64], [-2.31, 0.19, 26.4], [-0.0, 1.73, 7.07], [-14.42, 2.32, 8.1], [-16.02, 3.43, 8.96], [-14.42, 0.97, 9.62], [-0.0, 0.01, 10.5], [-14.42, 3.82, 11.41], [-16.02, 1.45, 11.96], [-14.42, 2.38, 12.88], [0.0, 3.3, 13.8], [-14.42, 0.92, 14.33], [0.0, 0.0, 15.25], [-14.42, 3.83, 16.18], [0.0, 1.45, 16.71], [-14.42, 2.38, 17.63], [0.0, 3.3, 18.55], [-14.42, 0.92, 19.08], [0.0, 0.0, 20.0], [-14.42, 3.83, 20.93], [-16.02, 1.42, 21.48], [-14.42, 2.39, 22.36], [-16.03, 3.31, 23.28], [-14.4, 0.97, 23.84], [-15.99, 4.78, 24.75], [-14.09, 4.91, 29.15], [-1.39, 0.16, 48.9], [-3.13, 2.54, 48.03], [-14.09, 2.54, 48.0], [-3.94, 0.17, 46.5], [-15.02, 0.17, 46.3], [-1.19, 2.54, 45.57], [-13.24, 2.54, 44.27], [-2.97, 0.16, 43.6], [-15.92, 0.17, 43.24], [-2.28, 2.53, 41.91], [-15.23, 2.54, 41.55], [-4.93, 0.15, 40.92], [-0.92, 0.15, 39.59], [-3.21, 2.54, 38.96], [-14.3, 2.53, 38.6], [-3.9, 0.17, 37.26], [-14.99, 0.16, 36.9], [-1.25, 2.55, 36.28], [-13.27, 2.55, 34.95], [-2.97, 0.16, 34.32], [-15.92, 0.17, 33.96], [-2.28, 2.53, 32.62], [-15.23, 2.54, 32.27], [-4.88, 0.18, 31.61], [-0.89, 0.14, 30.35], [-3.18, 2.48, 29.73], [-14.3, 2.52, 29.2], [-4.07, 0.0, 27.8], [-15.37, 0.1, 27.63], [-1.51, 2.49, 26.86], [-9.4, 0.16, 48.9], [-11.14, 2.54, 48.03], [-6.08, 2.54, 48.0], [-11.96, 0.17, 46.5], [-7.01, 0.17, 46.3], [-9.2, 2.54, 45.57], [-5.23, 2.54, 44.27], [-10.98, 0.16, 43.6], [-7.91, 0.17, 43.24], [-10.29, 2.53, 41.91], [-7.21, 2.54, 41.55], [-12.94, 0.15, 40.92], [-8.93, 0.15, 39.59], [-11.22, 2.54, 38.96], [-6.28, 2.53, 38.6], [-11.91, 0.17, 37.26], [-6.98, 0.16, 36.9], [-9.26, 2.55, 36.28], [-5.26, 2.55, 34.95], [-10.98, 0.16, 34.32], [-7.91, 0.17, 33.96], [-10.29, 2.53, 32.62], [-7.21, 2.54, 32.27], [-13.0, 0.16, 31.45], [-8.96, 0.17, 30.33], [-11.24, 2.53, 29.76], [-6.21, 2.58, 29.34], [-11.99, 0.14, 27.98], [-7.07, 0.27, 27.88], [-9.28, 2.48, 27.11]], "largest_force_eV_per_A": 0.02}, "notes_on_the_results": {"warnings": ["The slab of SnO₂ carries a field, by which its levels are put 0.28 eV lower at the interface than in its middle. The values are less sure for that.", "In r²SCAN's narrower gaps the two crystals' bands overlap, so charge that passes between them may make the offsets too small.", "The joined cell has rearranged, moving an atom of O in SnO₂ by 3.6 Å, and another search could end elsewhere.", "The crystals have begun to react or mix, and the values include that. These atoms have lost at least half of their shortest bonds to their own crystal, and are bonded to the other: 2 O of SnO₂ (from Sn to Ca) and 1 O of SnO₂ (from Sn to Ge)."]}, "run_times": ["structure search with the learned potential PET-MAD and D3 (180 atoms): 484 s on 16 vCPUs (AMD EPYC).", "r²SCAN+rVV10 potentials and edges of a bulk crystal in our DFT code, 2 runs (6 to 12 atoms): 6 to 16 s each on 16 vCPUs (AMD EPYC, Intel Xeon).", "HSE06 band edges of a bulk crystal in our DFT code, 2 runs (6 to 12 atoms): 5 to 9 s each on 16 vCPUs (AMD EPYC).", "r²SCAN+rVV10 relaxation of a slab in our DFT code, 3 runs (60 to 180 atoms): 93 to 2,202 s each on 16 vCPUs (AMD EPYC, Intel Xeon).", "r²SCAN+rVV10 single point of a slab in our DFT code (180 atoms): 454 s on 60 vCPUs (AMD EPYC).", "r²SCAN+rVV10 single point of a slab in our DFT code, 2 runs (60 to 120 atoms): 72 to 96 s each on 16 vCPUs (AMD EPYC)."]}